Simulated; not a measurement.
{"series": "Adsorption of single atoms on fluorinated anatase TiO₂(001), with 4.7 terminal F per nm²", "what_changes": "the element", "about": "These values are gathered from the members' own records, and the series may have further members that aren't given here. A pair of members is compared in the methods that have both. The methods disagree on it if two put it in opposite orders, each by more than any stated margin, and it's otherwise too close to tell if one is within that margin. Signs are counted likewise. A percentage is null where the mean size is within the margin. Agreement between methods doesn't show that they're right.", "quantities": [{"quantity": "adsorption energy, in eV", "methods_and_checks": ["Plane-wave PAW DFT, with one adsorbate in a periodic slab's cell. A learned potential proposed the poses, r²SCAN+rVV10 relaxed the best, and the other functionals took its lowest structure, which they relaxed again on metals and left as it was elsewhere, so another form may be lower in them. Each value is for the lowest structure found in which the adsorbate stays whole, counted from the clean slab and the free adsorbate, and is negative for binding. A member that reacted in every start, or in effect in its lowest structure, is missing. Reactions weren't searched for and no barrier was calculated, so a member with no remark on a lower product may be only metastable too. Members can also differ in their cell, as each one's coverage shows, and unlike surfaces in their slab's thickness and in how fully they're ended."], "members": [{"member": "H", "note": "0.8 per nm²; H bonded to the surface's O at 0.97 Å; this state may have a partly filled band, so its energy may depend more than usual on the coverage; its class is unchecked against measurements; its own record has a doubt", "r²SCAN+rVV10": -2.03, "rev-vdW-DF2": -2.09, "RPBE-D3": -1.93, "HSE06-D3": -1.69}, {"member": "N", "note": "0.8 per nm²; N bonded to the surface's Ti at 1.99 Å, with 1 Ti–O bond of the slab opened, reaching below the outermost atoms; its class is unchecked against measurements", "r²SCAN+rVV10": -1.83, "rev-vdW-DF2": -2.16, "RPBE-D3": -1.93, "HSE06-D3": -1.75, "ωB97M-V": -1.62}, {"member": "O", "note": "0.8 per nm²; O bonded to the surface's Ti at 1.85 Å; its class is unchecked against measurements", "r²SCAN+rVV10": -2.03, "rev-vdW-DF2": -2.32, "RPBE-D3": -1.86, "HSE06-D3": -1.68, "ωB97M-V": -1.82}, {"member": "F", "note": "0.8 per nm²; F bonded to the surface's Ti at 1.75 Å; its class is unchecked against measurements; its own record has a doubt", "r²SCAN+rVV10": -2.06, "rev-vdW-DF2": -2.11, "RPBE-D3": -1.76, "HSE06-D3": -1.61, "ωB97M-V": -1.78}, {"member": "Cl", "note": "0.8 per nm²; Cl bonded to the surface's Ti at 2.36 Å; its class is unchecked against measurements; its own record has a doubt", "r²SCAN+rVV10": -0.72, "rev-vdW-DF2": -0.69, "RPBE-D3": -0.43, "HSE06-D3": -0.44, "ωB97M-V": -0.31}], "agreement": {"margin": 0.05, "all methods": {"on_each_member's_sign": {"agree": 5, "disagree": 0}, "on_each_pair's_order": {"agree": 4, "disagree": 4, "too_close_to_tell": 2}}, "rev-vdW-DF2 against r²SCAN+rVV10": {"on_each_member's_sign": {"agree": 5, "disagree": 0}, "on_each_pair's_order": {"agree": 5, "disagree": 1, "too_close_to_tell": 4}, "mean_difference": -0.14, "mean_absolute_difference_as_percent_of_the_mean_size": 8.8, "mean_absolute_difference_in_changes_between_members_as_percent_of_their_mean_size": 33.3}, "RPBE-D3 against r²SCAN+rVV10": {"on_each_member's_sign": {"agree": 5, "disagree": 0}, "on_each_pair's_order": {"agree": 4, "disagree": 2, "too_close_to_tell": 4}, "mean_difference": 0.152, "mean_absolute_difference_as_percent_of_the_mean_size": 11.1, "mean_absolute_difference_in_changes_between_members_as_percent_of_their_mean_size": 34.4}, "HSE06-D3 against r²SCAN+rVV10": {"on_each_member's_sign": {"agree": 5, "disagree": 0}, "on_each_pair's_order": {"agree": 4, "disagree": 3, "too_close_to_tell": 3}, "mean_difference": 0.3, "mean_absolute_difference_as_percent_of_the_mean_size": 17.3, "mean_absolute_difference_in_changes_between_members_as_percent_of_their_mean_size": 28.1}, "ωB97M-V against r²SCAN+rVV10": {"on_each_member's_sign": {"agree": 4, "disagree": 0}, "on_each_pair's_order": {"agree": 5, "disagree": 0, "too_close_to_tell": 1}, "mean_difference": 0.277, "mean_absolute_difference_as_percent_of_the_mean_size": 16.7, "mean_absolute_difference_in_changes_between_members_as_percent_of_their_mean_size": 15.9}}}]}